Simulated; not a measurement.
{"material": "Im-3m K(110) on P6₃/mmc InGaO₃(0001)", "family": "metals on semiconductors and insulators", "design": {"substrate": "InGaO3", "film": "K", "fit": 1}, "method": "One abrupt interface between two stoichiometric slabs in vacuum, at 0 K, with the film strained to the substrate. Indices are on the axes of each space group's standard setting. Each crystal was relaxed beforehand in r²SCAN+rVV10 in VASP. The learned potential PET-MAD ranked its faces and endings, and with D3 chose the arrangement, and but for magnetic metals and some other magnets set the film's thinning and inner displacements and each slab's far face, which DFT holds as they are. r²SCAN+rVV10 in our DFT code (PAW, 480 eV, dipole correction) relaxed up to 6 Å on each side of the interface, and the same atoms of each slab alone, for up to three pairs of endings. The values are those of the pair with the highest work of separation less the cost of its two cuts, which is the potential's less what the bare slabs gain in DFT. Band edges are those of the unstrained bulk crystals in HSE06, plus any spin–orbit shift from r²SCAN in VASP, lined up by the atoms' potentials in each slab's middle, and followed to the interface along any field there.", "check_against_measurements": {"summary": "The barriers were compared with published measurements on 249 pairs, whatever face was measured and with a pair's two barriers related by its measured gap, and were 0.45 eV off for electrons and 0.53 for holes (root mean square), with the largest misses on wide gaps. Their differences between two substrates under one metal beat predicting none, though for electrons only narrowly without the gaps of over 5 eV, but those between two metals on one substrate didn't: they were 0.44 eV off against 0.38, though 70% of those measured at 0.2 eV or more had the right sign. The works were compared with those of 62 pairs, mostly from liquid drops on ceramics or glass and then raised by 28% (the median by which the solid metals' calculated surface energies exceed their liquids' measured surface tensions), and were 0.76 J/m² too high on average, most of all on nitrides, SiC and diamond, and their differences were worse than predicting none (1.04 against 0.54 J/m²). The dipole is unchecked. Where two metals' barriers were calculated to differ by 0.65 eV or more, the measured difference was typically a third of that, so a ranking of metals is the calculation's, and may not hold in real contacts. The 25 electron barriers that were calculated at 0.6 eV or less, with 1.5 eV or more for holes, were 0.5 eV too low on average. About a fifth of the library was added after this comparison: most of its magnets, ordered alloys and semimetals, every crystal of over 24 atoms, and those with Pr, Nd or a noble gas. Eleven electron barriers with those metals, seven of them Cr's, were then 0.77 eV off, or 0.43 without Cr on BN, which was 2.2 eV too low. Three more were stopped unfinished.", "properties": {"electron barrier": {"bar": "missed, with an error in a change of substrate of 0.63 eV, against a bar of 0.40 and 1.31 for predicting no change", "least_change_taken_as_resolved": "0.65 eV"}, "hole barrier": {"bar": "missed, with an error in a change of substrate of 0.80 eV, against a bar of 0.40 and 1.71 for predicting no change", "least_change_taken_as_resolved": "0.8 eV"}}, "failed": {"a barrier's change between two metals on one substrate": "an error of 0.44 eV, against a bar of 0.40 and 0.38 for predicting no change", "work of separation": "an error in a change of 1.04 J/m², against a bar of 0.45 and 0.54 for predicting no change"}}, "known_limit": "Against measurements of liquid metals on crystals with a gap, this method's works of separation did worse than predicting no change. They are those of ideal, clean faces, and can be many times the measured ones, above all on diamond, SiC and nitrides.", "warnings": ["Nothing tests how far the two crystals would react in time, or whether this interface could be grown. Other faces, endings or oxygen contents can give very different values."], "caution": "Some of these results are doubtful; see the notes after them.", "substrate": {"formula": "InGaO3", "space_group": "P6_3/mmc", "lattice_lengths_A": [3.322, 3.322, 12.027], "face": "(0001)", "cells_in_the_ending": 2, "outer_planes_before_relaxing": "GaO, O₂ at 2.0 Å", "on_the_relaxed_bare_face": "each element's outermost atom lies at a depth of 0.0 Å for O, 0.7 Å for Ga and 3.5 Å for In", "hse06_gap_eV": 3.3, "r2scan_rvv10_gap_without_spin_orbit_coupling_eV": 2.19, "spin_orbit_coupling_included": true, "bare_ionisation_energy_eV": 8.01, "bare_electron_affinity_eV": 4.71}, "film": {"formula": "K", "space_group": "Im-3m", "lattice_lengths_A": [5.304, 5.304, 5.304], "face": "(110)", "cells_in_the_ending": 1, "outer_planes_before_relaxing": "K, K at 3.8 Å", "note": "The lattice lengths are the unstrained crystal's, and the bare levels the strained film's.", "bare_work_function_eV": 2.46}, "fit": "4 cells of K(110) on 8 of InGaO₃(0001), with [1-11] along [41-50], in 76.4 Å² and 136 atoms; the film is strained by +0.7% and −4.6% in the plane and +0.8% along its normal", "values": {"electron_barrier_eV": -0.28, "hole_barrier_eV": 3.58, "work_of_separation_J_per_m2": 1.83, "shortest_distance_across_A": 2.53, "interface_dipole_eV": -1.97}, "standard_errors": {"electron_barrier_eV": 0.28, "hole_barrier_eV": 0.28, "interface_dipole_eV": 0.28}, "definitions": {"electron_barrier_eV": "The substrate's conduction edge less the Fermi level.", "hole_barrier_eV": "The Fermi level less the substrate's valence edge.", "work_of_separation_J_per_m2": "The energy to part the interface into two relaxed slabs, with the film still strained.", "shortest_distance_across_A": "The shortest distance between an atom of the substrate and one of the film.", "interface_dipole_eV": "How far joining raises the film's levels against the substrate's, from where a common vacuum level puts them.", "standard_errors": "Rough allowances for tied endings, a field in a slab, charge in r²SCAN's bands or a semimetal's gap on the k-mesh. They aren't statistical, and leave out the method's own error."}, "search": ["the learned potential PET-MAD, with D3's dispersion, relaxed 32 placings, and has a work of separation of 1.96 J/m² for this one", "InGaO₃(0001) is made neutral by a partly filled outer plane, and ends, before relaxing and in 2 cells of its face, in GaO, O₂ at 2.0 Å"], "other_endings": [], "bonding": "shortest distance across 2.53 Å (K–O, the film's atom first); contacts within 1.17 times their covalent radii and 0.7 Å of both atoms' shortest: K–O 15.7 per nm² at 2.53–2.93 Å, K–Ga 5.2 per nm² at 3.15–3.28 Å", "structure": {"cell_A": [[-8.304, 2.877, 0.0], [-1.661, -8.63, 0.0], [0.0, 0.0, 44.8]], "symbols": "Ga O O O In In O O Ga O Ga O O O In In O O Ga O Ga O O O In In O O O Ga Ga O O O In In O O Ga O Ga O O O In In O O Ga O Ga O O O In In O O O Ga Ga O O O In In O O Ga O Ga O O O In In O O Ga O Ga O O O In In O O O Ga Ga O O O In In O O Ga O Ga O O O In In O O Ga O Ga O O O In In O O O Ga K K K K K K K K K K K K K K K K", "substrate_atoms": 120, "positions_from_the_learned_potential_A": [[-4.61, 1.17, 7.44], [-7.04, -5.99, 6.74], [-5.02, -4.82, 9.3], [-4.94, 0.98, 9.22], [-3.36, -5.78, 10.26], [-6.61, -5.73, 10.42], [-6.65, -3.84, 11.42], [-6.63, 1.92, 11.35], [-6.64, -3.84, 13.34], [-3.32, -5.75, 13.34], [-6.64, 1.92, 13.34], [-6.64, -5.75, 13.34], [-6.64, -3.84, 15.3], [-6.64, 1.92, 15.3], [-3.32, -5.75, 16.35], [-6.64, -5.75, 16.35], [-4.98, -4.79, 17.4], [-4.98, 0.96, 17.4], [-4.98, -4.79, 19.35], [-3.32, -5.75, 19.35], [-4.98, 0.96, 19.35], [-6.64, -5.75, 19.35], [-5.06, -4.83, 21.3], [-4.94, 0.95, 21.38], [-3.34, -5.76, 22.08], [-6.65, -5.79, 22.43], [-6.31, -4.03, 23.68], [-6.63, 1.94, 23.43], [-3.89, -5.43, 25.79], [-2.17, -1.0, 25.31], [-2.95, -1.71, 7.44], [-3.72, -0.23, 6.74], [-3.36, -7.69, 9.3], [-3.28, -1.89, 9.22], [-0.04, -0.02, 10.26], [-3.29, 0.02, 10.42], [-4.99, -6.72, 11.42], [-4.97, -0.95, 11.35], [-4.98, -6.71, 13.34], [0.0, 0.0, 13.34], [-4.98, -0.96, 13.34], [-3.32, 0.0, 13.34], [-4.98, -6.71, 15.3], [-4.98, -0.96, 15.3], [0.0, 0.0, 16.35], [-3.32, 0.0, 16.35], [-3.32, -7.67, 17.4], [-3.32, -1.92, 17.4], [-3.32, -7.67, 19.35], [0.0, 0.0, 19.35], [-3.32, -1.92, 19.35], [-3.32, 0.0, 19.35], [-3.26, -7.73, 21.3], [-3.27, -1.93, 21.35], [-9.91, -5.77, 22.34], [-3.3, -0.0, 22.32], [-4.7, -6.8, 23.51], [-4.96, -0.97, 23.53], [-2.85, -8.16, 25.89], [-4.66, -1.07, 25.46], [-7.93, -4.58, 7.44], [-8.7, -3.11, 6.74], [-6.69, -1.94, 9.3], [-8.26, -4.77, 9.22], [-5.02, -2.9, 10.26], [-8.27, -2.86, 10.42], [-8.31, -0.96, 11.42], [-1.65, -6.7, 11.35], [-8.3, -0.96, 13.34], [-4.98, -2.88, 13.34], [-1.66, -6.71, 13.34], [-8.3, -2.88, 13.34], [-8.3, -0.96, 15.3], [-1.66, -6.71, 15.3], [-4.98, -2.88, 16.35], [-8.3, -2.88, 16.35], [-6.64, -1.92, 17.4], [-8.3, -4.79, 17.4], [-6.64, -1.92, 19.35], [-4.98, -2.88, 19.35], [-8.3, -4.79, 19.35], [-8.3, -2.88, 19.35], [-6.64, -1.92, 21.36], [-8.26, -4.69, 21.41], [-4.98, -2.86, 22.2], [-8.34, -2.82, 22.35], [-8.31, -1.01, 23.47], [-1.79, -6.67, 23.51], [-5.11, -2.81, 25.95], [-3.2, -6.77, 24.75], [-1.29, -4.58, 7.44], [-2.06, -3.11, 6.74], [-8.35, 0.94, 9.3], [-1.62, -4.77, 9.22], [-6.69, -0.02, 10.26], [-1.63, -2.86, 10.42], [-1.67, -0.96, 11.42], [-3.31, -3.83, 11.35], [-1.66, -0.96, 13.34], [-6.64, 0.0, 13.34], [-3.32, -3.84, 13.34], [-1.66, -2.88, 13.34], [-1.66, -0.96, 15.3], [-3.32, -3.84, 15.3], [-6.64, 0.0, 16.35], [-1.66, -2.88, 16.35], [-8.3, 0.96, 17.4], [-1.66, -4.79, 17.4], [-8.3, 0.96, 19.35], [-6.64, 0.0, 19.35], [-1.66, -4.79, 19.35], [-1.66, -2.88, 19.35], [-8.31, 0.96, 21.35], [-1.66, -4.78, 21.31], [-6.65, 0.02, 22.45], [-1.63, -2.91, 22.42], [-1.65, -1.0, 23.5], [-3.43, -3.88, 23.4], [-5.61, 0.02, 26.55], [-4.74, -4.15, 24.77], [-6.77, -0.17, 38.06], [-6.15, -2.68, 34.29], [-6.1, -0.16, 29.13], [-7.62, -2.13, 25.72], [-2.61, -1.61, 38.06], [-1.99, -4.12, 34.29], [-1.88, -1.51, 30.97], [-3.12, -3.57, 27.44], [-5.52, -5.2, 38.06], [-3.24, 0.91, 34.29], [-5.15, -5.04, 30.99], [-7.1, 2.1, 25.89], [-1.37, -6.64, 38.06], [-7.39, 2.35, 34.29], [-9.18, -3.73, 30.41], [-5.01, -7.3, 27.31]], "relaxed_positions_A": [[-4.61, 1.17, 7.44], [-7.04, -5.99, 6.74], [-5.02, -4.82, 9.3], [-4.94, 0.98, 9.22], [-3.36, -5.78, 10.26], [-6.61, -5.73, 10.42], [-6.65, -3.84, 11.42], [-6.63, 1.92, 11.35], [-6.64, -3.84, 13.34], [-3.32, -5.75, 13.34], [-6.64, 1.92, 13.34], [-6.64, -5.75, 13.34], [-6.64, -3.84, 15.3], [-6.64, 1.92, 15.3], [-3.32, -5.75, 16.35], [-6.64, -5.75, 16.35], [-4.98, -4.79, 17.4], [-4.98, 0.96, 17.4], [-4.98, -4.79, 19.35], [-3.32, -5.75, 19.35], [-4.98, 0.96, 19.35], [-6.64, -5.75, 19.35], [-5.06, -4.82, 21.28], [-4.95, 0.96, 21.36], [-3.35, -5.74, 22.09], [-6.64, -5.79, 22.46], [-6.32, -4.01, 23.64], [-6.65, 1.94, 23.43], [-3.98, -5.42, 25.79], [-1.97, -1.17, 25.44], [-2.95, -1.71, 7.44], [-3.72, -0.23, 6.74], [-3.36, -7.69, 9.3], [-3.28, -1.89, 9.22], [-0.04, -0.02, 10.26], [-3.29, 0.02, 10.42], [-4.99, -6.72, 11.42], [-4.97, -0.95, 11.35], [-4.98, -6.71, 13.34], [0.0, 0.0, 13.34], [-4.98, -0.96, 13.34], [-3.32, 0.0, 13.34], [-4.98, -6.71, 15.3], [-4.98, -0.96, 15.3], [0.0, 0.0, 16.35], [-3.32, 0.0, 16.35], [-3.32, -7.67, 17.4], [-3.32, -1.92, 17.4], [-3.32, -7.67, 19.35], [0.0, 0.0, 19.35], [-3.32, -1.92, 19.35], [-3.32, 0.0, 19.35], [-3.29, -7.73, 21.28], [-3.28, -1.93, 21.32], [-9.94, -5.77, 22.39], [-3.31, -0.03, 22.36], [-4.73, -6.79, 23.48], [-4.98, -0.98, 23.5], [-2.87, -8.13, 25.91], [-4.53, -1.02, 25.45], [-7.93, -4.58, 7.44], [-8.7, -3.11, 6.74], [-6.69, -1.94, 9.3], [-8.26, -4.77, 9.22], [-5.02, -2.9, 10.26], [-8.27, -2.86, 10.42], [-8.31, -0.96, 11.42], [-1.65, -6.7, 11.35], [-8.3, -0.96, 13.34], [-4.98, -2.88, 13.34], [-1.66, -6.71, 13.34], [-8.3, -2.88, 13.34], [-8.3, -0.96, 15.3], [-1.66, -6.71, 15.3], [-4.98, -2.88, 16.35], [-8.3, -2.88, 16.35], [-6.64, -1.92, 17.4], [-8.3, -4.79, 17.4], [-6.64, -1.92, 19.35], [-4.98, -2.88, 19.35], [-8.3, -4.79, 19.35], [-8.3, -2.88, 19.35], [-6.67, -1.92, 21.33], [-8.29, -4.72, 21.39], [-5.0, -2.84, 22.2], [-8.35, -2.85, 22.38], [-8.31, -1.02, 23.44], [-1.85, -6.67, 23.5], [-5.1, -2.75, 25.96], [-3.27, -6.79, 24.78], [-1.29, -4.58, 7.44], [-2.06, -3.11, 6.74], [-8.35, 0.94, 9.3], [-1.62, -4.77, 9.22], [-6.69, -0.02, 10.26], [-1.63, -2.86, 10.42], [-1.67, -0.96, 11.42], [-3.31, -3.83, 11.35], [-1.66, -0.96, 13.34], [-6.64, 0.0, 13.34], [-3.32, -3.84, 13.34], [-1.66, -2.88, 13.34], [-1.66, -0.96, 15.3], [-3.32, -3.84, 15.3], [-6.64, 0.0, 16.35], [-1.66, -2.88, 16.35], [-8.3, 0.96, 17.4], [-1.66, -4.79, 17.4], [-8.3, 0.96, 19.35], [-6.64, 0.0, 19.35], [-1.66, -4.79, 19.35], [-1.66, -2.88, 19.35], [-8.32, 0.95, 21.33], [-1.66, -4.77, 21.3], [-6.67, 0.02, 22.45], [-1.65, -2.9, 22.45], [-1.66, -0.99, 23.48], [-3.47, -3.87, 23.39], [-5.53, 0.06, 26.51], [-4.77, -4.1, 24.8], [-6.53, -0.1, 38.44], [-5.91, -2.62, 34.66], [-6.15, -0.63, 28.86], [-7.58, -1.87, 25.72], [-2.38, -1.54, 38.44], [-1.76, -4.06, 34.66], [-1.86, -1.51, 31.01], [-3.14, -3.62, 27.48], [-5.29, -5.14, 38.44], [-3.0, 0.98, 34.66], [-5.37, -5.2, 31.2], [-6.99, 2.17, 25.95], [-1.13, -6.58, 38.44], [-7.16, 2.41, 34.66], [-9.38, -3.5, 30.75], [-4.99, -7.28, 27.38]], "largest_force_eV_per_A": 0.024}, "notes_on_the_results": {"warnings": ["InGaO₃'s bare levels, and so the dipole, are those of its partly filled plane, and may be far from a real surface's. So may the line-up, where the crystals hardly bond.", "The Fermi level has reached r²SCAN's own conduction band, whose carriers hold it back, so the barriers are less sure. The edges are read just behind the relaxed atoms.", "A negative barrier's size isn't reliable, since the edges were corrected after the charge had settled, and the k-mesh misses the band's extremum. It means that there is little or no barrier, and that the other is about the gap.", "The joined cell has rearranged, moving an atom of Ga in InGaO₃ by 3.6 Å and an atom of K in K by 4.8 Å, and another search could end elsewhere.", "The crystals have begun to react or mix, and the values include that. These atoms have lost at least half of their shortest bonds to their own crystal, and are bonded to the other: 1 O of InGaO₃ (from Ga to K).", "In the joined cell, through much of the slab of K, some distances between neighbours have changed by about 0.3 Å beyond any strain, so it may no longer have the structure that is named."]}, "run_times": ["structure search with the learned potential PET-MAD and D3 (136 atoms): 385 s on 16 vCPUs (AMD EPYC).", "r²SCAN+rVV10 potentials and edges of a bulk crystal in our DFT code (10 atoms): 6 s on 16 vCPUs (AMD EPYC).", "HSE06 band edges of a bulk crystal in our DFT code (10 atoms): 8 s on 16 vCPUs (AMD EPYC).", "r²SCAN+rVV10 relaxation of a slab in our DFT code (136 atoms): 2,055 s on 16 vCPUs (Intel Xeon).", "r²SCAN+rVV10 single point of a slab in our DFT code, 2 runs (16 to 136 atoms): 68 to 1,221 s each on 16 vCPUs (Intel Xeon).", "r²SCAN+rVV10 relaxation of a slab in our DFT code, 2 runs (16 to 120 atoms): 26 to 89 s each on 16 vCPUs (AMD EPYC, Intel Xeon).", "r²SCAN+rVV10 single point of a slab in our DFT code (120 atoms): 102 s on 16 vCPUs (AMD EPYC)."]}